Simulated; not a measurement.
{"series": "Thermal ALD on TaSi₂(10-12) with SiH2Cl2", "what_changes": "the metal's precursor", "about": "These values are gathered from the members' own records, and the series may have further members that aren't given here. A pair of members is compared in the methods that have both. The methods disagree on it if two put it in opposite orders, each by more than any stated margin, and it's otherwise too close to tell if one is within that margin. Signs are counted likewise. A percentage is null where the mean size is within the margin. Agreement between methods doesn't show that they're right.", "quantities": [{"quantity": "the lowest temperature at which the film grows, limited or not, in K", "methods_and_checks": ["Our own mean-field simulations of thermal ALD on one face of the film, every 25 °C from 50 to 650 °C, with rate constants from plane-wave DFT: rev-vdW-DF2's structures and vibrations, and each functional's single points. The model has only the film's own surface and buries free carbon only where a quantity says so, so it can miss the decomposition that ends a real window. It assumes that by-products never return, so that an uphill cycle can run, that a dose of Si or B limits itself, and that just one layer of a compound film can react in a cycle, and mixes freely. It also assumes that H and a co-reactant's own species don't crowd the precursor's, though in DFT's layers they do. Many windows rest on that, so a note gives rev-vdW-DF2's value with shared crowding where it differs. Each cycle has its own list of steps, whose choice can change a carbon-bearing precursor's growth hundreds of times, and decide whether there is any. A full layer can jam, since a step's products need their whole size in it, which can give a false lack of growth. Growth can be very sensitive to those sizes: making one residue 7% smaller cut one cycle's a hundredfold, and giving fragments that differ only in H their own sizes, in place of one, moved some onsets by over 200 K, in several functionals alike. Growth counts as the film's where it's near its composition, the precursor doesn't go on depositing with its residues, and no one foreign solid stays favoured, with over one atom a nm² of its foreign elements on the face, through all the doses (in unlimited growth, the precursor's) of the last cycle, or of most of the last ones where they swing. One usually is after some dose, so a real film may be impure. Growth doesn't count as self-limited where a longer dose of the precursor, or of a co-reactant with Al or Zn, was found to raise the deposit steeply, to several layers. All four functionals put every checked deposition from a halide, a carbonyl or RuO4 too far uphill, by about half of its enthalpy's mean size, so a lack of growth, or etching, may be false even where they agree. This model missed our pass mark against published processes (70% of each outcome right, and temperatures within 50 K, better than guessing their median and 75% in order). So did an earlier version, whose cases guided its changes. It ran at its own doses, on flat faces, and is fitted to no case, but wasn't built blind to any. Growth counted, self-limited or not, at any temperature that the paper tried, unless one foreign solid stayed favoured. The figures are rev-vdW-DF2's. Its new cases are too few for a pass. Of 6 processes that grew the metal, it grew it in 3, but all of those are just old cases with one more dose. In 6 that grew an oxide or a nitride, it grew no metal, but nothing else either. For 7 precursors, its temperatures of decomposition were a mean 219 K from the published ones (42% of the absolute temperature; +162 K with its sign), or 120 K (23%; +40 K) if their carbon can become graphite, against 85 K for guessing their median. Many of the published ones are only upper bounds, and one is disputed. On the old cases, which are no test of the changes, it grew the metal in 19 of the 24 that did (RPBE in 4, and rev-vdW-DF2 in 2 if every adsorbate crowds every other), and wrongly in 3 of the 11 that didn't. It was off by 78 K (16%; +58 K) in 18 lowest reported temperatures of growth, against 47 K for guessing, and by 267 K (50%; +255 K) in 8 of decomposition, or 126 K (24%; +37 K) with graphite, against 86 K. Temperatures outside 50 to 650 °C count as those ends, and without graphite 9 of the 15 precursors didn't decompose below 650 °C. Most of the processes that grew the metal burn the ligands of Ru, Rh or Ir, and none confirms the model's growth from a chloride, or of a silicide or an aluminide. The model also missed our pass mark on published processes for Co, Cu, Ni, Pt, W and four nitrides, with no silicide or aluminide among them. They were listed beforehand, but the model was then changed after runs on closely related cycles, and a few weren't calculated. In rev-vdW-DF2 it grew the metal in 13 of 15 that did (7 if every adsorbate crowds every other, and 4 in RPBE), though two of those were only a Cu precursor's own decomposition. The count stayed at 13 until more of nitrogen's steps were added, which made it 14, but that came after these results had been seen, so the gain is no test. It grew the metal in just 2 of 12 more that had been set aside as poorer tests. It grew a conducting nitride in 2 of 10 that did, and only from 450 °C. Of 28 that gave an oxide, another nitride or nothing, it wrongly grew the conductor in 11 (4 with that crowding), and nothing in 14. With O₂ or O₃ as the only co-reactant, all 12 processes of Co, Cu, Ni and W really gave oxides, but it gave the metal in 7. It was off by a mean 122 K (23% of the absolute temperature; +89 K with its sign) in 11 lowest reported temperatures of growth, most of all on the nitrides, against 79 K for guessing their median. In 11 temperatures of decomposition, many only bounds and none on Cu or Ni, it was off by 264 K (51%; +264 K), or 135 K (26%; +84 K) with graphite, against 66 K. Those figures count as 650 °C the 2 that didn't grow below that, and the 7 that didn't decompose (1 with graphite)."], "members": [{"member": "Ta((CH3)3CN)(N(CH3)2)3", "note": "None up to 923 K in rev-vdW-DF2, r²SCAN+rVV10, optB88-vdW and RPBE. The cycles already deposit from 723 K in rev-vdW-DF2 (solid Si3N4), and only the favouring of that solid keeps this from counting. How much of it would form wasn't calculated. Any metal from the precursor by itself grows at this compound face's rates, though it would soon cover the face, so such growth may be false. The precursor's carbon has no sink in the model's main runs, so any that stays shuts the face, and limits the growth by assumption. A lack of deposition by the precursor alone, or a window's upper end, is therefore no sign that it's stable. In the other limit, if its carbon can also become graphite with no barrier, which may be too easy, the precursor alone still stops up to 650 °C in rev-vdW-DF2. Other residues, or fragments that don't reach bare C, can still shut the face, so that is no sign of stability either. Near or below the simulated amounts of N*, DFT's layers rebuild the face or react, so their saturation is unsure, and a real face may go on reacting."}, {"member": "Ta(CH3)3Cl2", "note": "None up to 923 K in rev-vdW-DF2, r²SCAN+rVV10, optB88-vdW and RPBE. With shared crowding, 648 K. The cycles already deposit from 798 K in rev-vdW-DF2 (solid SiC), 723 K in r²SCAN+rVV10 (solid SiC) and 723 K in optB88-vdW (solid SiC), and only the favouring of that solid keeps this from counting. How much of it would form wasn't calculated. The precursor's carbon has no sink in the model's main runs, so any that stays shuts the face, and limits the growth by assumption. A lack of deposition by the precursor alone, or a window's upper end, is therefore no sign that it's stable. In the other limit, if its carbon can also become graphite with no barrier, which may be too easy, the precursor alone first goes on depositing at 300 °C in rev-vdW-DF2. Near or below the simulated amounts of Si* and SiCl*, DFT's layers rebuild the face or react, so their saturation is unsure, and a real face may go on reacting."}, {"member": "Ta(CH3O)5", "note": "None up to 923 K in rev-vdW-DF2, r²SCAN+rVV10, optB88-vdW and RPBE. The cycles already deposit from 748 K in rev-vdW-DF2 (solid C), 798 K in r²SCAN+rVV10 (solid SiC) and 873 K in optB88-vdW (solid SiO2), and only the favouring of that solid keeps this from counting. How much of it would form wasn't calculated. Any metal from the precursor by itself grows at this compound face's rates, though it would soon cover the face, so such growth may be false. The precursor's carbon has no sink in the model's main runs, so any that stays shuts the face, and limits the growth by assumption. A lack of deposition by the precursor alone, or a window's upper end, is therefore no sign that it's stable. In the other limit, if its carbon can also become graphite with no barrier, which may be too easy, the precursor alone still stops up to 650 °C in rev-vdW-DF2. Other residues, or fragments that don't reach bare C, can still shut the face, so that is no sign of stability either. Growth counts as self-limited at 575 to 650 °C in rev-vdW-DF2, though it's unlimited at a lower temperature. Only thresholds tell the two apart, so it may still rise in step with the dose. Near or below the simulated amounts of O*, Si* and SiCl*, DFT's layers rebuild the face or react, so their saturation is unsure, and a real face may go on reacting."}, {"member": "Ta(N(CH3)2)5", "note": "None up to 923 K in rev-vdW-DF2, r²SCAN+rVV10, optB88-vdW and RPBE. The cycles already deposit from 848 K in rev-vdW-DF2 (solid SiC), 848 K in r²SCAN+rVV10 (solid SiC) and 823 K in optB88-vdW (solid SiC), and only the favouring of that solid keeps this from counting. How much of it would form wasn't calculated. Any metal from the precursor by itself grows at this compound face's rates, though it would soon cover the face, so such growth may be false. The precursor's carbon has no sink in the model's main runs, so any that stays shuts the face, and limits the growth by assumption. A lack of deposition by the precursor alone, or a window's upper end, is therefore no sign that it's stable. In the other limit, if its carbon can also become graphite with no barrier, which may be too easy, the precursor alone still stops up to 650 °C in rev-vdW-DF2. Other residues, or fragments that don't reach bare C, can still shut the face, so that is no sign of stability either. Near or below the simulated amounts of Si* and SiCl*, DFT's layers rebuild the face or react, so their saturation is unsure, and a real face may go on reacting."}, {"member": "TaBr5", "note": "None up to 923 K in r²SCAN+rVV10, optB88-vdW and RPBE. With shared crowding, none. TaBr4 leaves as fast as its vapour pressure in the model allows at 175 to 200 °C in optB88-vdW. That rate is an upper bound, and the pressure can be several powers of ten off, so any etching, onset or end of growth there is unsure. In rev-vdW-DF2 at 350 to 400 °C a dose converts or removes nearly all of the main solid in the one layer within reach, so with a deeper reach it might go on. Near or below the simulated amounts of SiCl*, DFT's layers rebuild the face or react, so their saturation is unsure, and a real face may go on reacting.", "rev-vdW-DF2": 523.0}, {"member": "TaCl5", "note": "None up to 923 K in r²SCAN+rVV10 and RPBE. With shared crowding, 623 K. In rev-vdW-DF2 at 400 °C a dose converts or removes nearly all of the main solid in the one layer within reach, so with a deeper reach it might go on. Near or below the simulated amounts of Cl*, Si* and SiCl*, DFT's layers rebuild the face or react, so their saturation is unsure, and a real face may go on reacting.", "rev-vdW-DF2": 598.0, "optB88-vdW": 598.0}, {"member": "TaCp(CO)4", "note": "None up to 923 K in rev-vdW-DF2, r²SCAN+rVV10, optB88-vdW and RPBE. The cycles already deposit from 923 K in optB88-vdW (solid SiC), and only the favouring of that solid keeps this from counting. How much of it would form wasn't calculated. The precursor's carbon has no sink in the model's main runs, so any that stays shuts the face, and limits the growth by assumption. A lack of deposition by the precursor alone, or a window's upper end, is therefore no sign that it's stable. In the other limit, if its carbon can also become graphite with no barrier, which may be too easy, the precursor alone still stops up to 650 °C in rev-vdW-DF2. Other residues, or fragments that don't reach bare C, can still shut the face, so that is no sign of stability either. Near or below the simulated amounts of Ta(Cp)*, Si* and SiCl*, DFT's layers rebuild the face or react, so their saturation is unsure, and a real face may go on reacting."}, {"member": "TaF5", "note": "None up to 923 K in RPBE. With shared crowding, 548 K. In rev-vdW-DF2 at 225 to 400 °C a dose converts or removes nearly all of the main solid in the one layer within reach, so with a deeper reach it might go on. Near or below the simulated amounts of SiCl*, DFT's layers rebuild the face or react, so their saturation is unsure, and a real face may go on reacting.", "rev-vdW-DF2": 423.0, "r²SCAN+rVV10": 448.0, "optB88-vdW": 423.0}, {"member": "TaH3Cp2", "note": "None up to 923 K in rev-vdW-DF2, r²SCAN+rVV10, optB88-vdW and RPBE. The cycles already deposit from 923 K in rev-vdW-DF2 (solid SiC) and 873 K in optB88-vdW (solid SiC), and only the favouring of that solid keeps this from counting. How much of it would form wasn't calculated. The precursor's carbon has no sink in the model's main runs, so any that stays shuts the face, and limits the growth by assumption. A lack of deposition by the precursor alone, or a window's upper end, is therefore no sign that it's stable. In the other limit, if its carbon can also become graphite with no barrier, which may be too easy, the precursor alone still stops up to 650 °C in rev-vdW-DF2. Other residues, or fragments that don't reach bare C, can still shut the face, so that is no sign of stability either. Near or below the simulated amounts of Ta(Cp)*, Si* and SiCl*, DFT's layers rebuild the face or react, so their saturation is unsure, and a real face may go on reacting."}, {"member": "TaI5", "note": "None up to 923 K in rev-vdW-DF2, r²SCAN+rVV10, optB88-vdW and RPBE. Any metal from the precursor by itself grows at this compound face's rates, though it would soon cover the face, so such growth may be false. That rate is an upper bound, and the pressure can be several powers of ten off, so any etching, onset or end of growth there is unsure. In rev-vdW-DF2 TaI5's dose is over 10,000 times its vapour pressure at 50 °C, so it would probably just condense there. The model doesn't let it, so any growth there may be false. Whether the film grows up to 400 °C in rev-vdW-DF2 is reversed if a metal atom can join or leave the film with one halogen, as at a kink. Near or below the simulated amounts of SiCl*, DFT's layers rebuild the face or react, so their saturation is unsure, and a real face may go on reacting."}], "agreement": {"margin": 25.0, "all methods": {"on_each_member's_sign": {"agree": 2, "disagree": 0}, "on_each_pair's_order": {"agree": 1, "disagree": 0}}, "optB88-vdW against rev-vdW-DF2": {"on_each_member's_sign": {"agree": 2, "disagree": 0}, "on_each_pair's_order": {"agree": 1, "disagree": 0}, "mean_difference": 0.0, "mean_absolute_difference_as_percent_of_the_mean_size": 0.0, "mean_absolute_difference_in_changes_between_members_as_percent_of_their_mean_size": 0.0}}}, {"quantity": "the lowest temperature at which the precursor by itself goes on depositing its metal, or a carbide, nitride, oxide or phosphide of it, in K", "methods_and_checks": ["Our own mean-field simulations of thermal ALD on one face of the film, every 25 °C from 50 to 650 °C, with rate constants from plane-wave DFT: rev-vdW-DF2's structures and vibrations, and each functional's single points. The model has only the film's own surface and buries free carbon only where a quantity says so, so it can miss the decomposition that ends a real window. It assumes that by-products never return, so that an uphill cycle can run, that a dose of Si or B limits itself, and that just one layer of a compound film can react in a cycle, and mixes freely. It also assumes that H and a co-reactant's own species don't crowd the precursor's, though in DFT's layers they do. Many windows rest on that, so a note gives rev-vdW-DF2's value with shared crowding where it differs. Each cycle has its own list of steps, whose choice can change a carbon-bearing precursor's growth hundreds of times, and decide whether there is any. A full layer can jam, since a step's products need their whole size in it, which can give a false lack of growth. Growth can be very sensitive to those sizes: making one residue 7% smaller cut one cycle's a hundredfold, and giving fragments that differ only in H their own sizes, in place of one, moved some onsets by over 200 K, in several functionals alike. Growth counts as the film's where it's near its composition, the precursor doesn't go on depositing with its residues, and no one foreign solid stays favoured, with over one atom a nm² of its foreign elements on the face, through all the doses (in unlimited growth, the precursor's) of the last cycle, or of most of the last ones where they swing. One usually is after some dose, so a real film may be impure. Growth doesn't count as self-limited where a longer dose of the precursor, or of a co-reactant with Al or Zn, was found to raise the deposit steeply, to several layers. All four functionals put every checked deposition from a halide, a carbonyl or RuO4 too far uphill, by about half of its enthalpy's mean size, so a lack of growth, or etching, may be false even where they agree. This model missed our pass mark against published processes (70% of each outcome right, and temperatures within 50 K, better than guessing their median and 75% in order). So did an earlier version, whose cases guided its changes. It ran at its own doses, on flat faces, and is fitted to no case, but wasn't built blind to any. Growth counted, self-limited or not, at any temperature that the paper tried, unless one foreign solid stayed favoured. The figures are rev-vdW-DF2's. Its new cases are too few for a pass. Of 6 processes that grew the metal, it grew it in 3, but all of those are just old cases with one more dose. In 6 that grew an oxide or a nitride, it grew no metal, but nothing else either. For 7 precursors, its temperatures of decomposition were a mean 219 K from the published ones (42% of the absolute temperature; +162 K with its sign), or 120 K (23%; +40 K) if their carbon can become graphite, against 85 K for guessing their median. Many of the published ones are only upper bounds, and one is disputed. On the old cases, which are no test of the changes, it grew the metal in 19 of the 24 that did (RPBE in 4, and rev-vdW-DF2 in 2 if every adsorbate crowds every other), and wrongly in 3 of the 11 that didn't. It was off by 78 K (16%; +58 K) in 18 lowest reported temperatures of growth, against 47 K for guessing, and by 267 K (50%; +255 K) in 8 of decomposition, or 126 K (24%; +37 K) with graphite, against 86 K. Temperatures outside 50 to 650 °C count as those ends, and without graphite 9 of the 15 precursors didn't decompose below 650 °C. Most of the processes that grew the metal burn the ligands of Ru, Rh or Ir, and none confirms the model's growth from a chloride, or of a silicide or an aluminide. The model also missed our pass mark on published processes for Co, Cu, Ni, Pt, W and four nitrides, with no silicide or aluminide among them. They were listed beforehand, but the model was then changed after runs on closely related cycles, and a few weren't calculated. In rev-vdW-DF2 it grew the metal in 13 of 15 that did (7 if every adsorbate crowds every other, and 4 in RPBE), though two of those were only a Cu precursor's own decomposition. The count stayed at 13 until more of nitrogen's steps were added, which made it 14, but that came after these results had been seen, so the gain is no test. It grew the metal in just 2 of 12 more that had been set aside as poorer tests. It grew a conducting nitride in 2 of 10 that did, and only from 450 °C. Of 28 that gave an oxide, another nitride or nothing, it wrongly grew the conductor in 11 (4 with that crowding), and nothing in 14. With O₂ or O₃ as the only co-reactant, all 12 processes of Co, Cu, Ni and W really gave oxides, but it gave the metal in 7. It was off by a mean 122 K (23% of the absolute temperature; +89 K with its sign) in 11 lowest reported temperatures of growth, most of all on the nitrides, against 79 K for guessing their median. In 11 temperatures of decomposition, many only bounds and none on Cu or Ni, it was off by 264 K (51%; +264 K), or 135 K (26%; +84 K) with graphite, against 66 K. Those figures count as 650 °C the 2 that didn't grow below that, and the 7 that didn't decompose (1 with graphite)."], "members": [{"member": "Ta((CH3)3CN)(N(CH3)2)3", "note": "No temperature can be given in rev-vdW-DF2 and RPBE. Any metal from the precursor by itself grows at this compound face's rates, though it would soon cover the face, so such growth may be false. The precursor's carbon has no sink in the model's main runs, so any that stays shuts the face, and limits the growth by assumption. A lack of deposition by the precursor alone, or a window's upper end, is therefore no sign that it's stable. In the other limit, if its carbon can also become graphite with no barrier, which may be too easy, the precursor alone still stops up to 650 °C in rev-vdW-DF2. Other residues, or fragments that don't reach bare C, can still shut the face, so that is no sign of stability either. Near or below the simulated amounts of N*, DFT's layers rebuild the face or react, so their saturation is unsure, and a real face may go on reacting.", "r²SCAN+rVV10": 823.0, "optB88-vdW": 923.0}, {"member": "Ta(CH3)3Cl2", "note": "No temperature can be given in rev-vdW-DF2, r²SCAN+rVV10, optB88-vdW and RPBE. The precursor's carbon has no sink in the model's main runs, so any that stays shuts the face, and limits the growth by assumption. A lack of deposition by the precursor alone, or a window's upper end, is therefore no sign that it's stable. In the other limit, if its carbon can also become graphite with no barrier, which may be too easy, the precursor alone first goes on depositing at 300 °C in rev-vdW-DF2."}, {"member": "Ta(CH3O)5", "note": "No temperature can be given in r²SCAN+rVV10, optB88-vdW and RPBE. With shared crowding, none. Any metal from the precursor by itself grows at this compound face's rates, though it would soon cover the face, so such growth may be false. The precursor's carbon has no sink in the model's main runs, so any that stays shuts the face, and limits the growth by assumption. A lack of deposition by the precursor alone, or a window's upper end, is therefore no sign that it's stable. In the other limit, if its carbon can also become graphite with no barrier, which may be too easy, the precursor alone still stops up to 650 °C in rev-vdW-DF2. Other residues, or fragments that don't reach bare C, can still shut the face, so that is no sign of stability either. Near or below the simulated amounts of O*, DFT's layers rebuild the face or react, so their saturation is unsure, and a real face may go on reacting.", "rev-vdW-DF2": 773.0}, {"member": "Ta(N(CH3)2)5", "note": "No temperature can be given in rev-vdW-DF2, optB88-vdW and RPBE. Any metal from the precursor by itself grows at this compound face's rates, though it would soon cover the face, so such growth may be false. The precursor's carbon has no sink in the model's main runs, so any that stays shuts the face, and limits the growth by assumption. A lack of deposition by the precursor alone, or a window's upper end, is therefore no sign that it's stable. In the other limit, if its carbon can also become graphite with no barrier, which may be too easy, the precursor alone still stops up to 650 °C in rev-vdW-DF2. Other residues, or fragments that don't reach bare C, can still shut the face, so that is no sign of stability either.", "r²SCAN+rVV10": 898.0}, {"member": "TaBr5", "note": "None up to 923 K in rev-vdW-DF2, r²SCAN+rVV10, optB88-vdW and RPBE. "}, {"member": "TaCl5", "note": "None up to 923 K in rev-vdW-DF2, r²SCAN+rVV10, optB88-vdW and RPBE. Near or below the simulated amounts of Cl*, DFT's layers rebuild the face or react, so their saturation is unsure, and a real face may go on reacting."}, {"member": "TaCp(CO)4", "note": "No temperature can be given in rev-vdW-DF2, r²SCAN+rVV10, optB88-vdW and RPBE. The precursor's carbon has no sink in the model's main runs, so any that stays shuts the face, and limits the growth by assumption. A lack of deposition by the precursor alone, or a window's upper end, is therefore no sign that it's stable. In the other limit, if its carbon can also become graphite with no barrier, which may be too easy, the precursor alone still stops up to 650 °C in rev-vdW-DF2. Other residues, or fragments that don't reach bare C, can still shut the face, so that is no sign of stability either. Near or below the simulated amounts of Ta(Cp)*, DFT's layers rebuild the face or react, so their saturation is unsure, and a real face may go on reacting."}, {"member": "TaF5", "note": "None up to 923 K in rev-vdW-DF2, r²SCAN+rVV10, optB88-vdW and RPBE. "}, {"member": "TaH3Cp2", "note": "No temperature can be given in rev-vdW-DF2, r²SCAN+rVV10, optB88-vdW and RPBE. The precursor's carbon has no sink in the model's main runs, so any that stays shuts the face, and limits the growth by assumption. A lack of deposition by the precursor alone, or a window's upper end, is therefore no sign that it's stable. In the other limit, if its carbon can also become graphite with no barrier, which may be too easy, the precursor alone still stops up to 650 °C in rev-vdW-DF2. Other residues, or fragments that don't reach bare C, can still shut the face, so that is no sign of stability either. Near or below the simulated amounts of Ta(Cp)*, DFT's layers rebuild the face or react, so their saturation is unsure, and a real face may go on reacting."}, {"member": "TaI5", "note": "None up to 923 K in rev-vdW-DF2, r²SCAN+rVV10 and optB88-vdW. Any metal from the precursor by itself grows at this compound face's rates, though it would soon cover the face, so such growth may be false. TaI4 leaves as fast as its vapour pressure in the model allows at 150 °C in rev-vdW-DF2; 125 °C in r²SCAN+rVV10; 200 °C in optB88-vdW. That rate is an upper bound, and the pressure can be several powers of ten off, so any etching, onset or end of growth there is unsure. In rev-vdW-DF2 TaI5's dose is over 10,000 times its vapour pressure at 50 °C, so it would probably just condense there. The model doesn't let it, so any growth there may be false.", "RPBE": 773.0}]}, {"quantity": "the lowest temperature at which one dose of the precursor by itself leaves a C atom a nm² in broken ligands, in K", "methods_and_checks": ["Our own mean-field simulations of thermal ALD on one face of the film, every 25 °C from 50 to 650 °C, with rate constants from plane-wave DFT: rev-vdW-DF2's structures and vibrations, and each functional's single points. The model has only the film's own surface and buries free carbon only where a quantity says so, so it can miss the decomposition that ends a real window. It assumes that by-products never return, so that an uphill cycle can run, that a dose of Si or B limits itself, and that just one layer of a compound film can react in a cycle, and mixes freely. It also assumes that H and a co-reactant's own species don't crowd the precursor's, though in DFT's layers they do. Many windows rest on that, so a note gives rev-vdW-DF2's value with shared crowding where it differs. Each cycle has its own list of steps, whose choice can change a carbon-bearing precursor's growth hundreds of times, and decide whether there is any. A full layer can jam, since a step's products need their whole size in it, which can give a false lack of growth. Growth can be very sensitive to those sizes: making one residue 7% smaller cut one cycle's a hundredfold, and giving fragments that differ only in H their own sizes, in place of one, moved some onsets by over 200 K, in several functionals alike. Growth counts as the film's where it's near its composition, the precursor doesn't go on depositing with its residues, and no one foreign solid stays favoured, with over one atom a nm² of its foreign elements on the face, through all the doses (in unlimited growth, the precursor's) of the last cycle, or of most of the last ones where they swing. One usually is after some dose, so a real film may be impure. Growth doesn't count as self-limited where a longer dose of the precursor, or of a co-reactant with Al or Zn, was found to raise the deposit steeply, to several layers. All four functionals put every checked deposition from a halide, a carbonyl or RuO4 too far uphill, by about half of its enthalpy's mean size, so a lack of growth, or etching, may be false even where they agree. This model missed our pass mark against published processes (70% of each outcome right, and temperatures within 50 K, better than guessing their median and 75% in order). So did an earlier version, whose cases guided its changes. It ran at its own doses, on flat faces, and is fitted to no case, but wasn't built blind to any. Growth counted, self-limited or not, at any temperature that the paper tried, unless one foreign solid stayed favoured. The figures are rev-vdW-DF2's. Its new cases are too few for a pass. Of 6 processes that grew the metal, it grew it in 3, but all of those are just old cases with one more dose. In 6 that grew an oxide or a nitride, it grew no metal, but nothing else either. For 7 precursors, its temperatures of decomposition were a mean 219 K from the published ones (42% of the absolute temperature; +162 K with its sign), or 120 K (23%; +40 K) if their carbon can become graphite, against 85 K for guessing their median. Many of the published ones are only upper bounds, and one is disputed. On the old cases, which are no test of the changes, it grew the metal in 19 of the 24 that did (RPBE in 4, and rev-vdW-DF2 in 2 if every adsorbate crowds every other), and wrongly in 3 of the 11 that didn't. It was off by 78 K (16%; +58 K) in 18 lowest reported temperatures of growth, against 47 K for guessing, and by 267 K (50%; +255 K) in 8 of decomposition, or 126 K (24%; +37 K) with graphite, against 86 K. Temperatures outside 50 to 650 °C count as those ends, and without graphite 9 of the 15 precursors didn't decompose below 650 °C. Most of the processes that grew the metal burn the ligands of Ru, Rh or Ir, and none confirms the model's growth from a chloride, or of a silicide or an aluminide. The model also missed our pass mark on published processes for Co, Cu, Ni, Pt, W and four nitrides, with no silicide or aluminide among them. They were listed beforehand, but the model was then changed after runs on closely related cycles, and a few weren't calculated. In rev-vdW-DF2 it grew the metal in 13 of 15 that did (7 if every adsorbate crowds every other, and 4 in RPBE), though two of those were only a Cu precursor's own decomposition. The count stayed at 13 until more of nitrogen's steps were added, which made it 14, but that came after these results had been seen, so the gain is no test. It grew the metal in just 2 of 12 more that had been set aside as poorer tests. It grew a conducting nitride in 2 of 10 that did, and only from 450 °C. Of 28 that gave an oxide, another nitride or nothing, it wrongly grew the conductor in 11 (4 with that crowding), and nothing in 14. With O₂ or O₃ as the only co-reactant, all 12 processes of Co, Cu, Ni and W really gave oxides, but it gave the metal in 7. It was off by a mean 122 K (23% of the absolute temperature; +89 K with its sign) in 11 lowest reported temperatures of growth, most of all on the nitrides, against 79 K for guessing their median. In 11 temperatures of decomposition, many only bounds and none on Cu or Ni, it was off by 264 K (51%; +264 K), or 135 K (26%; +84 K) with graphite, against 66 K. Those figures count as 650 °C the 2 that didn't grow below that, and the 7 that didn't decompose (1 with graphite)."], "members": [{"member": "Ta((CH3)3CN)(N(CH3)2)3", "note": "None up to 923 K in RPBE. Perhaps lower in rev-vdW-DF2, r²SCAN+rVV10 and optB88-vdW. With shared crowding, 373 K. Any metal from the precursor by itself grows at this compound face's rates, though it would soon cover the face, so such growth may be false. The precursor's carbon has no sink in the model's main runs, so any that stays shuts the face, and limits the growth by assumption. A lack of deposition by the precursor alone, or a window's upper end, is therefore no sign that it's stable. In the other limit, if its carbon can also become graphite with no barrier, which may be too easy, the precursor alone still stops up to 650 °C in rev-vdW-DF2. Other residues, or fragments that don't reach bare C, can still shut the face, so that is no sign of stability either. Near or below the simulated amounts of N*, DFT's layers rebuild the face or react, so their saturation is unsure, and a real face may go on reacting.", "rev-vdW-DF2": 323.0, "r²SCAN+rVV10": 323.0, "optB88-vdW": 323.0}, {"member": "Ta(CH3)3Cl2", "note": "None up to 923 K in RPBE. Perhaps lower in rev-vdW-DF2, r²SCAN+rVV10 and optB88-vdW. The precursor's carbon has no sink in the model's main runs, so any that stays shuts the face, and limits the growth by assumption. A lack of deposition by the precursor alone, or a window's upper end, is therefore no sign that it's stable. In the other limit, if its carbon can also become graphite with no barrier, which may be too easy, the precursor alone first goes on depositing at 300 °C in rev-vdW-DF2.", "rev-vdW-DF2": 323.0, "r²SCAN+rVV10": 323.0, "optB88-vdW": 323.0}, {"member": "Ta(CH3O)5", "note": "None up to 923 K in RPBE. Perhaps lower in rev-vdW-DF2 and optB88-vdW. With shared crowding, 423 K. Any metal from the precursor by itself grows at this compound face's rates, though it would soon cover the face, so such growth may be false. The precursor's carbon has no sink in the model's main runs, so any that stays shuts the face, and limits the growth by assumption. A lack of deposition by the precursor alone, or a window's upper end, is therefore no sign that it's stable. In the other limit, if its carbon can also become graphite with no barrier, which may be too easy, the precursor alone still stops up to 650 °C in rev-vdW-DF2. Other residues, or fragments that don't reach bare C, can still shut the face, so that is no sign of stability either. Near or below the simulated amounts of O*, DFT's layers rebuild the face or react, so their saturation is unsure, and a real face may go on reacting.", "rev-vdW-DF2": 323.0, "r²SCAN+rVV10": 348.0, "optB88-vdW": 323.0}, {"member": "Ta(N(CH3)2)5", "note": "None up to 923 K in RPBE. Perhaps lower in rev-vdW-DF2 and r²SCAN+rVV10. Any metal from the precursor by itself grows at this compound face's rates, though it would soon cover the face, so such growth may be false. The precursor's carbon has no sink in the model's main runs, so any that stays shuts the face, and limits the growth by assumption. A lack of deposition by the precursor alone, or a window's upper end, is therefore no sign that it's stable. In the other limit, if its carbon can also become graphite with no barrier, which may be too easy, the precursor alone still stops up to 650 °C in rev-vdW-DF2. Other residues, or fragments that don't reach bare C, can still shut the face, so that is no sign of stability either.", "rev-vdW-DF2": 323.0, "r²SCAN+rVV10": 323.0, "optB88-vdW": 348.0}, {"member": "TaCp(CO)4", "note": "None up to 923 K in RPBE. The precursor's carbon has no sink in the model's main runs, so any that stays shuts the face, and limits the growth by assumption. A lack of deposition by the precursor alone, or a window's upper end, is therefore no sign that it's stable. In the other limit, if its carbon can also become graphite with no barrier, which may be too easy, the precursor alone still stops up to 650 °C in rev-vdW-DF2. Other residues, or fragments that don't reach bare C, can still shut the face, so that is no sign of stability either. Near or below the simulated amounts of Ta(Cp)*, DFT's layers rebuild the face or react, so their saturation is unsure, and a real face may go on reacting.", "rev-vdW-DF2": 548.0, "r²SCAN+rVV10": 598.0, "optB88-vdW": 598.0}, {"member": "TaH3Cp2", "note": "None up to 923 K in RPBE. Perhaps lower in rev-vdW-DF2 and r²SCAN+rVV10. With shared crowding, 348 K. The precursor's carbon has no sink in the model's main runs, so any that stays shuts the face, and limits the growth by assumption. A lack of deposition by the precursor alone, or a window's upper end, is therefore no sign that it's stable. In the other limit, if its carbon can also become graphite with no barrier, which may be too easy, the precursor alone still stops up to 650 °C in rev-vdW-DF2. Other residues, or fragments that don't reach bare C, can still shut the face, so that is no sign of stability either. Near or below the simulated amounts of Ta(Cp)*, DFT's layers rebuild the face or react, so their saturation is unsure, and a real face may go on reacting.", "rev-vdW-DF2": 323.0, "r²SCAN+rVV10": 323.0, "optB88-vdW": 348.0}], "agreement": {"margin": 25.0, "all methods": {"on_each_member's_sign": {"agree": 6, "disagree": 0}, "on_each_pair's_order": {"agree": 5, "disagree": 0, "too_close_to_tell": 10}}, "r²SCAN+rVV10 against rev-vdW-DF2": {"on_each_member's_sign": {"agree": 6, "disagree": 0}, "on_each_pair's_order": {"agree": 5, "disagree": 0, "too_close_to_tell": 10}, "mean_difference": 12.5, "mean_absolute_difference_as_percent_of_the_mean_size": 3.5, "mean_absolute_difference_in_changes_between_members_as_percent_of_their_mean_size": 28.9}, "optB88-vdW against rev-vdW-DF2": {"on_each_member's_sign": {"agree": 6, "disagree": 0}, "on_each_pair's_order": {"agree": 5, "disagree": 0, "too_close_to_tell": 10}, "mean_difference": 16.7, "mean_absolute_difference_as_percent_of_the_mean_size": 4.6, "mean_absolute_difference_in_changes_between_members_as_percent_of_their_mean_size": 31.1}}}, {"quantity": "the lowest temperature at which the precursor by itself goes on depositing if its carbon can also become graphite with no barrier, in K", "methods_and_checks": ["Our own mean-field simulations of thermal ALD on one face of the film, every 25 °C from 50 to 650 °C, with rate constants from plane-wave DFT: rev-vdW-DF2's structures and vibrations, and each functional's single points. The model has only the film's own surface and buries free carbon only where a quantity says so, so it can miss the decomposition that ends a real window. It assumes that by-products never return, so that an uphill cycle can run, that a dose of Si or B limits itself, and that just one layer of a compound film can react in a cycle, and mixes freely. It also assumes that H and a co-reactant's own species don't crowd the precursor's, though in DFT's layers they do. Many windows rest on that, so a note gives rev-vdW-DF2's value with shared crowding where it differs. Each cycle has its own list of steps, whose choice can change a carbon-bearing precursor's growth hundreds of times, and decide whether there is any. A full layer can jam, since a step's products need their whole size in it, which can give a false lack of growth. Growth can be very sensitive to those sizes: making one residue 7% smaller cut one cycle's a hundredfold, and giving fragments that differ only in H their own sizes, in place of one, moved some onsets by over 200 K, in several functionals alike. Growth counts as the film's where it's near its composition, the precursor doesn't go on depositing with its residues, and no one foreign solid stays favoured, with over one atom a nm² of its foreign elements on the face, through all the doses (in unlimited growth, the precursor's) of the last cycle, or of most of the last ones where they swing. One usually is after some dose, so a real film may be impure. Growth doesn't count as self-limited where a longer dose of the precursor, or of a co-reactant with Al or Zn, was found to raise the deposit steeply, to several layers. All four functionals put every checked deposition from a halide, a carbonyl or RuO4 too far uphill, by about half of its enthalpy's mean size, so a lack of growth, or etching, may be false even where they agree. This model missed our pass mark against published processes (70% of each outcome right, and temperatures within 50 K, better than guessing their median and 75% in order). So did an earlier version, whose cases guided its changes. It ran at its own doses, on flat faces, and is fitted to no case, but wasn't built blind to any. Growth counted, self-limited or not, at any temperature that the paper tried, unless one foreign solid stayed favoured. The figures are rev-vdW-DF2's. Its new cases are too few for a pass. Of 6 processes that grew the metal, it grew it in 3, but all of those are just old cases with one more dose. In 6 that grew an oxide or a nitride, it grew no metal, but nothing else either. For 7 precursors, its temperatures of decomposition were a mean 219 K from the published ones (42% of the absolute temperature; +162 K with its sign), or 120 K (23%; +40 K) if their carbon can become graphite, against 85 K for guessing their median. Many of the published ones are only upper bounds, and one is disputed. On the old cases, which are no test of the changes, it grew the metal in 19 of the 24 that did (RPBE in 4, and rev-vdW-DF2 in 2 if every adsorbate crowds every other), and wrongly in 3 of the 11 that didn't. It was off by 78 K (16%; +58 K) in 18 lowest reported temperatures of growth, against 47 K for guessing, and by 267 K (50%; +255 K) in 8 of decomposition, or 126 K (24%; +37 K) with graphite, against 86 K. Temperatures outside 50 to 650 °C count as those ends, and without graphite 9 of the 15 precursors didn't decompose below 650 °C. Most of the processes that grew the metal burn the ligands of Ru, Rh or Ir, and none confirms the model's growth from a chloride, or of a silicide or an aluminide. The model also missed our pass mark on published processes for Co, Cu, Ni, Pt, W and four nitrides, with no silicide or aluminide among them. They were listed beforehand, but the model was then changed after runs on closely related cycles, and a few weren't calculated. In rev-vdW-DF2 it grew the metal in 13 of 15 that did (7 if every adsorbate crowds every other, and 4 in RPBE), though two of those were only a Cu precursor's own decomposition. The count stayed at 13 until more of nitrogen's steps were added, which made it 14, but that came after these results had been seen, so the gain is no test. It grew the metal in just 2 of 12 more that had been set aside as poorer tests. It grew a conducting nitride in 2 of 10 that did, and only from 450 °C. Of 28 that gave an oxide, another nitride or nothing, it wrongly grew the conductor in 11 (4 with that crowding), and nothing in 14. With O₂ or O₃ as the only co-reactant, all 12 processes of Co, Cu, Ni and W really gave oxides, but it gave the metal in 7. It was off by a mean 122 K (23% of the absolute temperature; +89 K with its sign) in 11 lowest reported temperatures of growth, most of all on the nitrides, against 79 K for guessing their median. In 11 temperatures of decomposition, many only bounds and none on Cu or Ni, it was off by 264 K (51%; +264 K), or 135 K (26%; +84 K) with graphite, against 66 K. Those figures count as 650 °C the 2 that didn't grow below that, and the 7 that didn't decompose (1 with graphite)."], "members": [{"member": "Ta((CH3)3CN)(N(CH3)2)3", "note": "No temperature can be given in rev-vdW-DF2 and RPBE. Any metal from the precursor by itself grows at this compound face's rates, though it would soon cover the face, so such growth may be false. The precursor's carbon has no sink in the model's main runs, so any that stays shuts the face, and limits the growth by assumption. A lack of deposition by the precursor alone, or a window's upper end, is therefore no sign that it's stable. In the other limit, if its carbon can also become graphite with no barrier, which may be too easy, the precursor alone still stops up to 650 °C in rev-vdW-DF2. Other residues, or fragments that don't reach bare C, can still shut the face, so that is no sign of stability either. Near or below the simulated amounts of N*, DFT's layers rebuild the face or react, so their saturation is unsure, and a real face may go on reacting.", "r²SCAN+rVV10": 648.0, "optB88-vdW": 573.0}, {"member": "Ta(CH3)3Cl2", "note": "No temperature can be given in RPBE. The precursor's carbon has no sink in the model's main runs, so any that stays shuts the face, and limits the growth by assumption. A lack of deposition by the precursor alone, or a window's upper end, is therefore no sign that it's stable. In the other limit, if its carbon can also become graphite with no barrier, which may be too easy, the precursor alone first goes on depositing at 300 °C in rev-vdW-DF2.", "rev-vdW-DF2": 573.0, "r²SCAN+rVV10": 823.0, "optB88-vdW": 598.0}, {"member": "Ta(CH3O)5", "note": "No temperature can be given in rev-vdW-DF2, r²SCAN+rVV10, optB88-vdW and RPBE. Any metal from the precursor by itself grows at this compound face's rates, though it would soon cover the face, so such growth may be false. The precursor's carbon has no sink in the model's main runs, so any that stays shuts the face, and limits the growth by assumption. A lack of deposition by the precursor alone, or a window's upper end, is therefore no sign that it's stable. In the other limit, if its carbon can also become graphite with no barrier, which may be too easy, the precursor alone still stops up to 650 °C in rev-vdW-DF2. Other residues, or fragments that don't reach bare C, can still shut the face, so that is no sign of stability either. Near or below the simulated amounts of O*, DFT's layers rebuild the face or react, so their saturation is unsure, and a real face may go on reacting."}, {"member": "Ta(N(CH3)2)5", "note": "No temperature can be given in rev-vdW-DF2, optB88-vdW and RPBE. Any metal from the precursor by itself grows at this compound face's rates, though it would soon cover the face, so such growth may be false. The precursor's carbon has no sink in the model's main runs, so any that stays shuts the face, and limits the growth by assumption. A lack of deposition by the precursor alone, or a window's upper end, is therefore no sign that it's stable. In the other limit, if its carbon can also become graphite with no barrier, which may be too easy, the precursor alone still stops up to 650 °C in rev-vdW-DF2. Other residues, or fragments that don't reach bare C, can still shut the face, so that is no sign of stability either.", "r²SCAN+rVV10": 898.0}, {"member": "TaCp(CO)4", "note": "No temperature can be given in rev-vdW-DF2, r²SCAN+rVV10, optB88-vdW and RPBE. The precursor's carbon has no sink in the model's main runs, so any that stays shuts the face, and limits the growth by assumption. A lack of deposition by the precursor alone, or a window's upper end, is therefore no sign that it's stable. In the other limit, if its carbon can also become graphite with no barrier, which may be too easy, the precursor alone still stops up to 650 °C in rev-vdW-DF2. Other residues, or fragments that don't reach bare C, can still shut the face, so that is no sign of stability either. Near or below the simulated amounts of Ta(Cp)*, DFT's layers rebuild the face or react, so their saturation is unsure, and a real face may go on reacting."}, {"member": "TaH3Cp2", "note": "No temperature can be given in rev-vdW-DF2, r²SCAN+rVV10, optB88-vdW and RPBE. The precursor's carbon has no sink in the model's main runs, so any that stays shuts the face, and limits the growth by assumption. A lack of deposition by the precursor alone, or a window's upper end, is therefore no sign that it's stable. In the other limit, if its carbon can also become graphite with no barrier, which may be too easy, the precursor alone still stops up to 650 °C in rev-vdW-DF2. Other residues, or fragments that don't reach bare C, can still shut the face, so that is no sign of stability either. Near or below the simulated amounts of Ta(Cp)*, DFT's layers rebuild the face or react, so their saturation is unsure, and a real face may go on reacting."}], "agreement": {"margin": 25.0, "all methods": {"on_each_member's_sign": {"agree": 2, "disagree": 0}, "on_each_pair's_order": {"agree": 0, "disagree": 0, "too_close_to_tell": 1}}, "optB88-vdW against r²SCAN+rVV10": {"on_each_member's_sign": {"agree": 2, "disagree": 0}, "on_each_pair's_order": {"agree": 0, "disagree": 0, "too_close_to_tell": 1}, "mean_difference": -150.0, "mean_absolute_difference_as_percent_of_the_mean_size": 20.4, "mean_absolute_difference_in_changes_between_members_as_percent_of_their_mean_size": 85.7}}}, {"quantity": "the width of the film's window of self-limited growth up to 400 °C, in K (25 for each temperature in it)", "methods_and_checks": ["Our own mean-field simulations of thermal ALD on one face of the film, every 25 °C from 50 to 650 °C, with rate constants from plane-wave DFT: rev-vdW-DF2's structures and vibrations, and each functional's single points. The model has only the film's own surface and buries free carbon only where a quantity says so, so it can miss the decomposition that ends a real window. It assumes that by-products never return, so that an uphill cycle can run, that a dose of Si or B limits itself, and that just one layer of a compound film can react in a cycle, and mixes freely. It also assumes that H and a co-reactant's own species don't crowd the precursor's, though in DFT's layers they do. Many windows rest on that, so a note gives rev-vdW-DF2's value with shared crowding where it differs. Each cycle has its own list of steps, whose choice can change a carbon-bearing precursor's growth hundreds of times, and decide whether there is any. A full layer can jam, since a step's products need their whole size in it, which can give a false lack of growth. Growth can be very sensitive to those sizes: making one residue 7% smaller cut one cycle's a hundredfold, and giving fragments that differ only in H their own sizes, in place of one, moved some onsets by over 200 K, in several functionals alike. Growth counts as the film's where it's near its composition, the precursor doesn't go on depositing with its residues, and no one foreign solid stays favoured, with over one atom a nm² of its foreign elements on the face, through all the doses (in unlimited growth, the precursor's) of the last cycle, or of most of the last ones where they swing. One usually is after some dose, so a real film may be impure. Growth doesn't count as self-limited where a longer dose of the precursor, or of a co-reactant with Al or Zn, was found to raise the deposit steeply, to several layers. All four functionals put every checked deposition from a halide, a carbonyl or RuO4 too far uphill, by about half of its enthalpy's mean size, so a lack of growth, or etching, may be false even where they agree. This model missed our pass mark against published processes (70% of each outcome right, and temperatures within 50 K, better than guessing their median and 75% in order). So did an earlier version, whose cases guided its changes. It ran at its own doses, on flat faces, and is fitted to no case, but wasn't built blind to any. Growth counted, self-limited or not, at any temperature that the paper tried, unless one foreign solid stayed favoured. The figures are rev-vdW-DF2's. Its new cases are too few for a pass. Of 6 processes that grew the metal, it grew it in 3, but all of those are just old cases with one more dose. In 6 that grew an oxide or a nitride, it grew no metal, but nothing else either. For 7 precursors, its temperatures of decomposition were a mean 219 K from the published ones (42% of the absolute temperature; +162 K with its sign), or 120 K (23%; +40 K) if their carbon can become graphite, against 85 K for guessing their median. Many of the published ones are only upper bounds, and one is disputed. On the old cases, which are no test of the changes, it grew the metal in 19 of the 24 that did (RPBE in 4, and rev-vdW-DF2 in 2 if every adsorbate crowds every other), and wrongly in 3 of the 11 that didn't. It was off by 78 K (16%; +58 K) in 18 lowest reported temperatures of growth, against 47 K for guessing, and by 267 K (50%; +255 K) in 8 of decomposition, or 126 K (24%; +37 K) with graphite, against 86 K. Temperatures outside 50 to 650 °C count as those ends, and without graphite 9 of the 15 precursors didn't decompose below 650 °C. Most of the processes that grew the metal burn the ligands of Ru, Rh or Ir, and none confirms the model's growth from a chloride, or of a silicide or an aluminide. The model also missed our pass mark on published processes for Co, Cu, Ni, Pt, W and four nitrides, with no silicide or aluminide among them. They were listed beforehand, but the model was then changed after runs on closely related cycles, and a few weren't calculated. In rev-vdW-DF2 it grew the metal in 13 of 15 that did (7 if every adsorbate crowds every other, and 4 in RPBE), though two of those were only a Cu precursor's own decomposition. The count stayed at 13 until more of nitrogen's steps were added, which made it 14, but that came after these results had been seen, so the gain is no test. It grew the metal in just 2 of 12 more that had been set aside as poorer tests. It grew a conducting nitride in 2 of 10 that did, and only from 450 °C. Of 28 that gave an oxide, another nitride or nothing, it wrongly grew the conductor in 11 (4 with that crowding), and nothing in 14. With O₂ or O₃ as the only co-reactant, all 12 processes of Co, Cu, Ni and W really gave oxides, but it gave the metal in 7. It was off by a mean 122 K (23% of the absolute temperature; +89 K with its sign) in 11 lowest reported temperatures of growth, most of all on the nitrides, against 79 K for guessing their median. In 11 temperatures of decomposition, many only bounds and none on Cu or Ni, it was off by 264 K (51%; +264 K), or 135 K (26%; +84 K) with graphite, against 66 K. Those figures count as 650 °C the 2 that didn't grow below that, and the 7 that didn't decompose (1 with graphite)."], "members": [{"member": "Ta((CH3)3CN)(N(CH3)2)3", "note": "Any metal from the precursor by itself grows at this compound face's rates, though it would soon cover the face, so such growth may be false. The precursor's carbon has no sink in the model's main runs, so any that stays shuts the face, and limits the growth by assumption. A lack of deposition by the precursor alone, or a window's upper end, is therefore no sign that it's stable. In the other limit, if its carbon can also become graphite with no barrier, which may be too easy, the precursor alone still stops up to 650 °C in rev-vdW-DF2. Other residues, or fragments that don't reach bare C, can still shut the face, so that is no sign of stability either. Near or below the simulated amounts of N*, DFT's layers rebuild the face or react, so their saturation is unsure, and a real face may go on reacting.", "rev-vdW-DF2": 0.0, "r²SCAN+rVV10": 0.0, "optB88-vdW": 0.0, "RPBE": 0.0}, {"member": "Ta(CH3)3Cl2", "note": "With shared crowding, 50 K. The precursor's carbon has no sink in the model's main runs, so any that stays shuts the face, and limits the growth by assumption. A lack of deposition by the precursor alone, or a window's upper end, is therefore no sign that it's stable. In the other limit, if its carbon can also become graphite with no barrier, which may be too easy, the precursor alone first goes on depositing at 300 °C in rev-vdW-DF2. Near or below the simulated amounts of Si* and SiCl*, DFT's layers rebuild the face or react, so their saturation is unsure, and a real face may go on reacting.", "rev-vdW-DF2": 0.0, "r²SCAN+rVV10": 0.0, "optB88-vdW": 0.0, "RPBE": 0.0}, {"member": "Ta(CH3O)5", "note": "Any metal from the precursor by itself grows at this compound face's rates, though it would soon cover the face, so such growth may be false. The precursor's carbon has no sink in the model's main runs, so any that stays shuts the face, and limits the growth by assumption. A lack of deposition by the precursor alone, or a window's upper end, is therefore no sign that it's stable. In the other limit, if its carbon can also become graphite with no barrier, which may be too easy, the precursor alone still stops up to 650 °C in rev-vdW-DF2. Other residues, or fragments that don't reach bare C, can still shut the face, so that is no sign of stability either. Growth counts as self-limited at 575 to 650 °C in rev-vdW-DF2, though it's unlimited at a lower temperature. Only thresholds tell the two apart, so it may still rise in step with the dose. Near or below the simulated amounts of O*, Si* and SiCl*, DFT's layers rebuild the face or react, so their saturation is unsure, and a real face may go on reacting.", "rev-vdW-DF2": 0.0, "r²SCAN+rVV10": 0.0, "optB88-vdW": 0.0, "RPBE": 0.0}, {"member": "Ta(N(CH3)2)5", "note": "Any metal from the precursor by itself grows at this compound face's rates, though it would soon cover the face, so such growth may be false. The precursor's carbon has no sink in the model's main runs, so any that stays shuts the face, and limits the growth by assumption. A lack of deposition by the precursor alone, or a window's upper end, is therefore no sign that it's stable. In the other limit, if its carbon can also become graphite with no barrier, which may be too easy, the precursor alone still stops up to 650 °C in rev-vdW-DF2. Other residues, or fragments that don't reach bare C, can still shut the face, so that is no sign of stability either. Near or below the simulated amounts of Si* and SiCl*, DFT's layers rebuild the face or react, so their saturation is unsure, and a real face may go on reacting.", "rev-vdW-DF2": 0.0, "r²SCAN+rVV10": 0.0, "optB88-vdW": 0.0, "RPBE": 0.0}, {"member": "TaBr5", "note": "With shared crowding, 0 K. TaBr4 leaves as fast as its vapour pressure in the model allows at 175 to 200 °C in optB88-vdW. That rate is an upper bound, and the pressure can be several powers of ten off, so any etching, onset or end of growth there is unsure. In rev-vdW-DF2 at 350 to 400 °C a dose converts or removes nearly all of the main solid in the one layer within reach, so with a deeper reach it might go on. Near or below the simulated amounts of SiCl*, DFT's layers rebuild the face or react, so their saturation is unsure, and a real face may go on reacting.", "r²SCAN+rVV10": 0.0, "optB88-vdW": 0.0, "RPBE": 0.0}, {"member": "TaCl5", "note": "With shared crowding, 75 K. In rev-vdW-DF2 at 400 °C a dose converts or removes nearly all of the main solid in the one layer within reach, so with a deeper reach it might go on. Near or below the simulated amounts of Cl*, Si* and SiCl*, DFT's layers rebuild the face or react, so their saturation is unsure, and a real face may go on reacting.", "r²SCAN+rVV10": 0.0, "RPBE": 0.0}, {"member": "TaCp(CO)4", "note": "The precursor's carbon has no sink in the model's main runs, so any that stays shuts the face, and limits the growth by assumption. A lack of deposition by the precursor alone, or a window's upper end, is therefore no sign that it's stable. In the other limit, if its carbon can also become graphite with no barrier, which may be too easy, the precursor alone still stops up to 650 °C in rev-vdW-DF2. Other residues, or fragments that don't reach bare C, can still shut the face, so that is no sign of stability either. Near or below the simulated amounts of Ta(Cp)*, Si* and SiCl*, DFT's layers rebuild the face or react, so their saturation is unsure, and a real face may go on reacting.", "rev-vdW-DF2": 0.0, "r²SCAN+rVV10": 0.0, "optB88-vdW": 0.0, "RPBE": 0.0}, {"member": "TaF5", "note": "With shared crowding, 150 K. In rev-vdW-DF2 at 225 to 400 °C a dose converts or removes nearly all of the main solid in the one layer within reach, so with a deeper reach it might go on. Near or below the simulated amounts of SiCl*, DFT's layers rebuild the face or react, so their saturation is unsure, and a real face may go on reacting.", "RPBE": 0.0}, {"member": "TaH3Cp2", "note": "The precursor's carbon has no sink in the model's main runs, so any that stays shuts the face, and limits the growth by assumption. A lack of deposition by the precursor alone, or a window's upper end, is therefore no sign that it's stable. In the other limit, if its carbon can also become graphite with no barrier, which may be too easy, the precursor alone still stops up to 650 °C in rev-vdW-DF2. Other residues, or fragments that don't reach bare C, can still shut the face, so that is no sign of stability either. Near or below the simulated amounts of Ta(Cp)*, Si* and SiCl*, DFT's layers rebuild the face or react, so their saturation is unsure, and a real face may go on reacting.", "rev-vdW-DF2": 0.0, "r²SCAN+rVV10": 0.0, "optB88-vdW": 0.0, "RPBE": 0.0}, {"member": "TaI5", "note": "Any metal from the precursor by itself grows at this compound face's rates, though it would soon cover the face, so such growth may be false. That rate is an upper bound, and the pressure can be several powers of ten off, so any etching, onset or end of growth there is unsure. In rev-vdW-DF2 TaI5's dose is over 10,000 times its vapour pressure at 50 °C, so it would probably just condense there. The model doesn't let it, so any growth there may be false. Whether the film grows up to 400 °C in rev-vdW-DF2 is reversed if a metal atom can join or leave the film with one halogen, as at a kink. Near or below the simulated amounts of SiCl*, DFT's layers rebuild the face or react, so their saturation is unsure, and a real face may go on reacting.", "rev-vdW-DF2": 0.0, "r²SCAN+rVV10": 0.0, "optB88-vdW": 0.0, "RPBE": 0.0}]}]}